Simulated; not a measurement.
{"material": "amorphous Si₅₀Sc₂₆Sr₁₈Ta₆ oxynitride with 37% N", "family": "silicate, aluminate and oxynitride glasses", "design": {"Al": 0, "Mg": 0, "Sr": 18, "La": 0, "Y": 0, "Sc": 26, "Ta": 6, "Ti": 0, "nitrogen": 37}, "nominal_atomic_percent": {"Si": 20.4, "Sc": 10.61, "Sr": 7.34, "Ta": 2.45, "O": 37.3, "N": 21.91}, "method": "One small cell of this glass, which a learned potential quenched from the melt. r²SCAN in the DFT code relaxed the atoms without spin, in a cell whose volume the potential had set, and HSE06 was run on the result. A gap lies between a cell's highest filled and lowest empty levels at Γ, so tail and defect states count. The formation energy is from the elements' crystals and O₂ and N₂ molecules, with no correction. The quench is many orders of magnitude faster than any real melt's, and the glass has no hydrogen or pores, so a deposited film may be denser or lighter. This composition may crystallise, unmix or lose nitrogen when it is really melted.", "check_against_measurements": "None of these values has been checked against measurements.", "atoms_in_the_cell": {"N": 17, "O": 31, "Sc": 9, "Si": 16, "Sr": 6, "Ta": 2}, "shows_crystalline_order": false, "formation_energy_ev_per_atom": -2.521, "r2scan_gap_ev": 3.13, "hse06_gap_ev": 4.062, "relaxation": {"converged": true, "steps": 9, "energy_change_ev": -0.213, "largest_force_left_ev_per_angstrom": 0.046}, "structure_from_the_learned_potential": {"cubic_cell_side_angstrom": 10.276, "positions_angstrom": {"N": [[9.062, 9.253, 3.579], [2.68, 0.742, 6.832], [6.219, 8.524, 3.897], [7.628, 10.02, 1.018], [1.126, 0.203, 9.309], [3.654, 6.934, 8.771], [5.942, 5.129, 9.156], [6.76, 7.323, 0.717], [3.523, 5.768, 1.126], [1.573, 5.486, 6.818], [1.257, 5.579, 9.427], [1.678, 7.922, 0.273], [0.573, 3.155, 8.611], [4.19, 3.091, 2.154], [1.331, 3.582, 1.115], [9.077, 4.311, 6.79], [5.061, 0.467, 2.91]], "O": [[3.703, 9.471, 4.889], [1.154, 0.121, 4.522], [8.469, 5.359, 9.959], [6.21, 2.045, 0.155], [1.182, 2.9, 6.156], [9.5, 6.505, 2.164], [1.52, 8.127, 3.317], [6.389, 3.911, 5.402], [6.402, 4.634, 1.383], [9.22, 1.513, 2.293], [0.173, 9.847, 1.44], [8.229, 2.06, 5.192], [1.362, 7.959, 7.954], [0.371, 7.945, 5.467], [7.278, 2.555, 7.511], [4.822, 5.9, 6.632], [9.757, 0.579, 7.01], [6.283, 7.625, 8.127], [8.782, 1.869, 9.918], [8.355, 4.356, 3.425], [9.567, 8.181, 9.386], [4.03, 8.476, 0.973], [8.211, 6.776, 4.462], [3.114, 5.173, 3.988], [7.941, 8.883, 6.02], [3.211, 3.509, 9.261], [3.124, 1.761, 4.276], [5.825, 0.354, 5.72], [0.304, 5.327, 4.207], [2.505, 0.948, 1.826], [7.063, 0.087, 8.729]], "Sc": [[8.484, 3.593, 8.819], [2.149, 9.246, 1.777], [1.731, 6.452, 4.876], [7.539, 8.5, 9.559], [0.463, 1.551, 0.675], [4.967, 3.673, 0.126], [7.749, 0.579, 6.631], [5.893, 8.862, 1.802], [10.137, 6.515, 0.363]], "Si": [[1.694, 3.971, 9.715], [7.389, 1.002, 10.096], [7.825, 8.421, 4.476], [0.875, 8.801, 9.31], [9.151, 5.725, 3.509], [7.734, 3.347, 6.099], [6.88, 5.705, 0.246], [2.037, 6.43, 8.184], [2.645, 0.456, 5.189], [3.285, 7.186, 0.205], [8.991, 10.17, 2.106], [0.52, 4.102, 7.047], [5.271, 9.897, 4.374], [5.234, 6.32, 8.143], [3.762, 1.536, 2.707], [0.396, 8.945, 4.222]], "Sr": [[9.144, 6.963, 7.002], [6.891, 2.58, 2.82], [10.27, 2.76, 4.064], [4.016, 3.554, 6.431], [5.744, 5.82, 4.122], [4.544, 9.414, 7.564]], "Ta": [[2.839, 4.452, 2.208], [1.012, 1.29, 7.69]]}}, "structure_relaxed_by_dft": {"cubic_cell_side_angstrom": 10.276, "positions_angstrom": {"N": [[9.088, 9.219, 3.554], [2.674, 0.779, 6.797], [6.245, 8.544, 3.9], [7.631, 10.029, 1.02], [1.137, 0.203, 9.302], [3.624, 6.948, 8.778], [5.88, 5.182, 9.14], [6.762, 7.318, 0.735], [3.519, 5.708, 1.08], [1.603, 5.494, 6.821], [1.216, 5.578, 9.433], [1.682, 7.902, 0.281], [0.58, 3.151, 8.597], [4.192, 3.085, 2.12], [1.362, 3.554, 1.122], [9.087, 4.329, 6.8], [5.057, 0.461, 2.908]], "O": [[3.718, 9.476, 4.9], [1.169, 0.086, 4.492], [8.452, 5.406, 9.885], [6.17, 2.007, 0.113], [1.191, 2.927, 6.146], [9.495, 6.455, 2.187], [1.543, 8.09, 3.313], [6.367, 3.944, 5.51], [6.458, 4.586, 1.309], [9.266, 1.481, 2.292], [0.187, 9.823, 1.398], [8.196, 2.07, 5.223], [1.321, 7.965, 7.96], [0.384, 7.922, 5.457], [7.364, 2.556, 7.564], [4.789, 6.005, 6.597], [9.8, 0.607, 6.941], [6.226, 7.686, 8.15], [8.792, 1.86, 9.94], [8.333, 4.332, 3.491], [9.559, 8.19, 9.412], [4.034, 8.414, 1.031], [8.212, 6.765, 4.491], [3.103, 5.161, 4.023], [7.989, 8.893, 6.017], [3.204, 3.543, 9.212], [3.104, 1.755, 4.242], [5.858, 0.344, 5.737], [0.291, 5.289, 4.231], [2.501, 0.935, 1.79], [7.071, 0.08, 8.729]], "Sc": [[8.593, 3.592, 8.827], [2.166, 9.213, 1.782], [1.714, 6.416, 4.87], [7.529, 8.474, 9.562], [0.497, 1.545, 0.694], [4.975, 3.692, 0.08], [7.751, 0.594, 6.641], [5.917, 8.864, 1.805], [10.116, 6.499, 0.379]], "Si": [[1.695, 3.977, 9.725], [7.391, 1.003, 10.083], [7.85, 8.415, 4.48], [0.865, 8.8, 9.338], [9.133, 5.694, 3.536], [7.727, 3.359, 6.143], [6.869, 5.704, 0.202], [2.008, 6.449, 8.203], [2.641, 0.453, 5.168], [3.275, 7.166, 0.209], [9.016, 10.144, 2.085], [0.522, 4.116, 7.03], [5.285, 9.908, 4.385], [5.195, 6.371, 8.124], [3.75, 1.533, 2.678], [0.417, 8.912, 4.205]], "Sr": [[9.17, 6.975, 7.015], [6.894, 2.607, 2.745], [10.252, 2.718, 4.084], [3.832, 3.661, 6.404], [5.737, 5.854, 4.267], [4.52, 9.49, 7.602]], "Ta": [[2.844, 4.439, 2.215], [1.026, 1.287, 7.682]]}}, "run_times": ["a learned potential's quench at 7 K/ps in LAMMPS, 4 melts to a run, 4 runs (400 to 402 atoms): 2,667 to 4,783 s each on 4 vCPUs (AMD EPYC, Intel Xeon).", "a learned potential's quench of 6 small cells in LAMMPS (81 atoms): 256 s on 4 vCPUs (AMD EPYC).", "r²SCAN relaxation, 6 runs (78 to 81 atoms): 80 to 115 s each on 16 vCPUs (Intel Xeon).", "r²SCAN single point, 6 runs (78 to 81 atoms): 8 to 22 s each on 16 vCPUs (Intel Xeon).", "HSE06 single point, 6 runs (78 to 81 atoms): 22 to 30 s each on 16 vCPUs (Intel Xeon)."]}